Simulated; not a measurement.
{"material": "Pnnm PtO₂(100) on Pm-3m CsPbCl₃(110)", "family": "junctions of semiconductors and insulators", "design": {"substrate": "CsPbCl3", "film": "PtO2", "fit": 1}, "method": "One abrupt interface between two stoichiometric slabs in vacuum, at 0 K, with the film strained to the substrate. Indices are on the axes of each space group's standard setting. Each crystal was relaxed beforehand in r²SCAN+rVV10 in VASP. The learned potential PET-MAD ranked its faces and endings, and with D3 chose the arrangement, and but for magnetic metals and some other magnets set the film's thinning and inner displacements and each slab's far face, which DFT holds as they are. r²SCAN+rVV10 in our DFT code (PAW, 480 eV, dipole correction) relaxed up to 6 Å on each side of the interface, and the same atoms of each slab alone, for up to three pairs of endings. The values are those of the pair with the highest work of separation less the cost of its two cuts, which is the potential's less what the bare slabs gain in DFT. Band edges are those of the unstrained bulk crystals in HSE06, plus any spin–orbit shift, lined up by the atoms' potentials in each slab's middle, and followed to the interface along any field there. The spin–orbit shifts of CsPbCl₃ and PtO₂ are HSE06's own, on that build. They're how far the whole zone's edges move, against the mean potential, when the coupling is turned on.", "check_against_measurements": {"summary": "The valence offsets were compared with published measurements on 103 pairs, whatever face was measured, and the conduction offsets on 40, many of them derived from measured gaps. They were 0.91 and 0.93 eV off (root mean square). Half of the valence offsets were within 0.38 eV, but 19 missed by over 1 eV, and the worst by 3.9 eV. Sorted afterwards, those with a face that is said to be made neutral by a partly filled plane, or with a warning of a field, did no better than predicting no change, and those with a gap of over 6 eV were about 1.2 eV off. The work and the dipole are unchecked. About a fifth of the library was added after this comparison: most of its magnets, ordered alloys and semimetals, every crystal of over 24 atoms, and those with Pr, Nd or a noble gas.", "properties": {"valence offset": {"bar": "missed, with a mean error in a change of 0.92 eV, against a bar of 0.35 and 1.76 for predicting no change", "least_change_taken_as_resolved": "0.95 eV"}, "conduction offset": {"bar": "missed, with a mean error in a change of 0.70 eV, against a bar of 0.35 and 1.42 for predicting no change", "least_change_taken_as_resolved": "0.95 eV"}}}, "warnings": ["Nothing tests how far the two crystals would react in time, or whether this interface could be grown. Other faces, endings or oxygen contents can give very different values."], "caution": "Some of these results are doubtful; see the notes after them.", "substrate": {"formula": "CsPbCl3", "space_group": "Pm-3m", "lattice_lengths_A": [5.625, 5.625, 5.625], "face": "(110)", "cells_in_the_ending": 1, "outer_planes_before_relaxing": "Cl, CsPbCl at 2.0 Å (the cut goes through a plane of Cl₂, and leaves it partly filled, with Cl)", "on_the_relaxed_bare_face": "each element's outermost atom lies at a depth of 0.0 Å for Cl, 1.1 Å for Pb and 1.6 Å for Cs", "hse06_gap_eV": 1.34, "r2scan_rvv10_gap_without_spin_orbit_coupling_eV": 2.31, "spin_orbit_coupling_included": true, "bare_ionisation_energy_eV": 5.37, "bare_electron_affinity_eV": 4.03}, "film": {"formula": "PtO2", "space_group": "Pnnm", "lattice_lengths_A": [4.501, 4.525, 3.154], "face": "(100)", "cells_in_the_ending": 1, "outer_planes_before_relaxing": "O, Pt at 0.6 Å, O at 1.3 Å, O at 2.3 Å", "on_the_relaxed_bare_face": "each element's outermost atom lies at a depth of 0.0 Å for O and 0.9 Å for Pt", "note": "The lattice lengths are the unstrained crystal's, and the bare levels the strained film's.", "hse06_gap_eV": 2.06, "r2scan_rvv10_gap_without_spin_orbit_coupling_eV": 0.87, "spin_orbit_coupling_included": true, "bare_ionisation_energy_eV": 7.93, "bare_electron_affinity_eV": 5.87}, "fit": "3 cells of PtO₂(100) on 1 of CsPbCl₃(110), with [01-1] along [001], in 44.7 Å² and 115 atoms; the film is strained by +3.0% and +1.5% in the plane and −2.6% along its normal", "values": {"valence_offset_eV": -1.16, "conduction_offset_eV": -0.44, "work_of_separation_J_per_m2": 1.19, "shortest_distance_across_A": 2.26, "interface_dipole_eV": 1.41, "alignment": "staggered (type II), with the lower conduction edge in PtO₂ and the higher valence edge in CsPbCl₃"}, "standard_errors": {}, "definitions": {"valence_offset_eV": "The film's valence edge less the substrate's.", "conduction_offset_eV": "The film's conduction edge less the substrate's.", "work_of_separation_J_per_m2": "The energy to part the interface into two relaxed slabs, with the film still strained.", "shortest_distance_across_A": "The shortest distance between an atom of the substrate and one of the film.", "interface_dipole_eV": "How far joining raises the film's levels against the substrate's, from where a common vacuum level puts them."}, "search": ["the learned potential PET-MAD, with D3's dispersion, relaxed 32 placings, and has a work of separation of 1.07 J/m² for this one", "CsPbCl₃ ends, before relaxing and in one cell of its face, in Cl, CsPbCl at 2.0 Å (the cut goes through a plane of Cl₂, and leaves it partly filled, with Cl)", "PtO₂ ends, before relaxing and in one cell of its face, in O, Pt at 0.6 Å, O at 1.3 Å, O at 2.3 Å"], "other_endings": [], "bonding": "shortest distance across 2.26 Å (O–Pb, the film's atom first); contacts within 1.17 times their covalent radii and 0.7 Å of both atoms' shortest: O–Pb 2.2 per nm² at 2.26 Å, Pt–Cl 4.5 per nm² at 2.34–2.39 Å, O–Cs 4.5 per nm² at 3.02–3.15 Å", "structure": {"cell_A": [[5.625, 0.0, 0.0], [0.0, 7.955, 0.0], [0.0, 0.0, 53.76]], "symbols": "Cl Cs Pb Cl Cl Cl Cs Pb Cl Cl Cl Cs Pb Cl Cl Cl Cs Pb Cl Cl Cl Cs Pb Cl Cl O Pt O O Pt O O Pt O O Pt O O Pt O O Pt O O Pt O O Pt O O Pt O O Pt O O Pt O O Pt O O Pt O O Pt O O Pt O O Pt O O Pt O O Pt O O Pt O O Pt O O Pt O O Pt O O Pt O O Pt O O Pt O O Pt O O Pt O O Pt O O Pt O O Pt O", "substrate_atoms": 25, "positions_from_the_learned_potential_A": [[2.81, 6.74, 6.57], [5.62, 0.03, 8.17], [2.8, 4.31, 7.66], [5.62, 4.16, 8.09], [2.8, 1.85, 9.58], [2.82, 5.55, 10.04], [0.0, 3.98, 11.72], [2.81, 0.0, 11.72], [0.0, 0.0, 11.72], [2.81, 5.97, 13.71], [2.81, 1.99, 13.71], [0.0, 0.0, 15.7], [2.81, 3.98, 15.7], [0.0, 3.98, 15.7], [2.81, 1.99, 17.69], [2.81, 5.97, 17.69], [0.0, 3.98, 19.68], [2.81, 0.0, 19.68], [0.0, 0.0, 19.68], [3.05, 5.7, 21.35], [2.5, 1.89, 21.77], [5.21, 0.35, 23.59], [2.8, 4.08, 23.85], [0.13, 3.8, 24.57], [2.32, 6.67, 24.67], [2.45, 6.41, 47.19], [4.06, 7.27, 46.37], [4.0, 5.32, 45.77], [3.03, 0.04, 44.85], [1.23, 7.28, 44.2], [5.05, 6.56, 43.57], [2.25, 6.56, 42.64], [4.04, 7.27, 42.01], [3.98, 5.33, 41.4], [3.04, 0.03, 40.42], [1.23, 7.28, 39.81], [5.04, 6.57, 39.22], [2.23, 6.57, 38.22], [4.04, 7.27, 37.62], [3.98, 5.33, 37.02], [3.04, 0.03, 36.03], [1.23, 7.28, 35.43], [5.04, 6.57, 34.83], [2.23, 6.57, 33.84], [4.04, 7.27, 33.24], [3.98, 5.33, 32.64], [3.04, 0.03, 31.65], [1.24, 7.27, 31.06], [5.06, 6.56, 30.45], [2.25, 6.57, 29.49], [4.06, 7.27, 28.86], [4.0, 5.32, 28.27], [3.09, 0.01, 27.28], [1.24, 7.27, 26.67], [5.14, 6.51, 25.95], [4.33, 1.11, 47.19], [0.3, 1.96, 46.37], [0.25, 0.01, 45.77], [4.91, 2.69, 44.85], [3.1, 1.97, 44.2], [1.3, 1.26, 43.57], [4.12, 1.25, 42.64], [0.29, 1.97, 42.01], [0.23, 0.03, 41.4], [4.92, 2.68, 40.42], [3.11, 1.97, 39.81], [1.29, 1.27, 39.22], [4.1, 1.27, 38.22], [0.29, 1.97, 37.62], [0.23, 0.03, 37.02], [4.92, 2.68, 36.03], [3.11, 1.97, 35.43], [1.29, 1.27, 34.83], [4.1, 1.27, 33.84], [0.29, 1.97, 33.24], [0.23, 0.03, 32.64], [4.92, 2.68, 31.65], [3.1, 1.97, 31.06], [1.3, 1.25, 30.44], [4.11, 1.24, 29.49], [0.28, 1.96, 28.87], [0.25, 0.01, 28.25], [4.91, 2.64, 27.3], [3.09, 1.93, 26.76], [1.45, 1.18, 25.93], [0.58, 3.76, 47.19], [2.18, 4.62, 46.37], [2.12, 2.67, 45.77], [1.16, 5.34, 44.85], [4.98, 4.62, 44.2], [3.18, 3.91, 43.57], [0.37, 3.9, 42.64], [2.17, 4.62, 42.01], [2.11, 2.68, 41.4], [1.17, 5.33, 40.42], [4.98, 4.62, 39.81], [3.16, 3.92, 39.22], [0.35, 3.92, 38.22], [2.17, 4.62, 37.62], [2.11, 2.68, 37.02], [1.17, 5.33, 36.03], [4.98, 4.62, 35.43], [3.16, 3.92, 34.83], [0.35, 3.92, 33.84], [2.17, 4.62, 33.24], [2.11, 2.68, 32.64], [1.17, 5.33, 31.65], [4.98, 4.62, 31.06], [3.18, 3.91, 30.44], [0.36, 3.91, 29.48], [2.16, 4.63, 28.86], [2.07, 2.7, 28.27], [1.16, 5.31, 27.28], [4.96, 4.63, 26.68], [3.2, 3.83, 26.04]], "relaxed_positions_A": [[2.81, 6.74, 6.57], [5.62, 0.03, 8.17], [2.8, 4.31, 7.66], [5.62, 4.16, 8.09], [2.8, 1.85, 9.58], [2.82, 5.55, 10.04], [0.0, 3.98, 11.72], [2.81, 0.0, 11.72], [0.0, 0.0, 11.72], [2.81, 5.97, 13.71], [2.81, 1.99, 13.71], [0.0, 0.0, 15.7], [2.81, 3.98, 15.7], [0.0, 3.98, 15.7], [2.81, 1.99, 17.69], [2.81, 5.97, 17.69], [0.0, 3.98, 19.68], [2.81, 0.0, 19.68], [0.0, 0.0, 19.68], [3.12, 5.73, 21.43], [2.47, 1.87, 21.84], [5.23, 0.29, 23.5], [2.8, 4.06, 23.84], [0.12, 3.78, 24.6], [2.32, 6.66, 24.68], [2.46, 6.41, 47.17], [4.06, 7.26, 46.35], [4.0, 5.32, 45.75], [3.04, 0.03, 44.83], [1.24, 7.27, 44.18], [5.06, 6.56, 43.55], [2.25, 6.55, 42.61], [4.05, 7.27, 41.98], [3.99, 5.33, 41.38], [3.05, 0.02, 40.39], [1.24, 7.27, 39.79], [5.04, 6.57, 39.19], [2.23, 6.57, 38.2], [4.05, 7.27, 37.6], [3.99, 5.33, 37.0], [3.05, 0.02, 36.01], [1.24, 7.27, 35.41], [5.04, 6.57, 34.81], [2.23, 6.57, 33.81], [4.05, 7.27, 33.22], [3.99, 5.33, 32.61], [3.05, 0.02, 31.63], [1.24, 7.27, 31.03], [5.06, 6.56, 30.43], [2.25, 6.57, 29.45], [4.06, 7.26, 28.85], [4.0, 5.32, 28.28], [3.08, 0.02, 27.27], [1.23, 7.26, 26.66], [5.11, 6.52, 25.97], [4.34, 1.11, 47.17], [0.31, 1.96, 46.35], [0.25, 0.01, 45.75], [4.91, 2.69, 44.83], [3.11, 1.97, 44.18], [1.31, 1.26, 43.55], [4.13, 1.25, 42.61], [0.3, 1.97, 41.98], [0.24, 0.02, 41.38], [4.92, 2.68, 40.39], [3.11, 1.97, 39.79], [1.29, 1.27, 39.19], [4.11, 1.26, 38.2], [0.3, 1.97, 37.6], [0.24, 0.02, 37.0], [4.92, 2.68, 36.01], [3.11, 1.97, 35.41], [1.29, 1.27, 34.81], [4.11, 1.26, 33.81], [0.3, 1.97, 33.22], [0.24, 0.02, 32.61], [4.92, 2.68, 31.63], [3.11, 1.97, 31.04], [1.31, 1.25, 30.43], [4.12, 1.25, 29.46], [0.28, 1.96, 28.85], [0.25, 0.01, 28.25], [4.89, 2.64, 27.28], [3.05, 1.93, 26.77], [1.4, 1.17, 25.92], [0.59, 3.76, 47.17], [2.19, 4.61, 46.35], [2.13, 2.66, 45.75], [1.16, 5.34, 44.83], [4.99, 4.62, 44.18], [3.18, 3.91, 43.55], [0.38, 3.9, 42.61], [2.17, 4.62, 41.98], [2.12, 2.67, 41.38], [1.17, 5.33, 40.39], [4.99, 4.62, 39.79], [3.17, 3.92, 39.19], [0.36, 3.92, 38.2], [2.17, 4.62, 37.6], [2.12, 2.67, 37.0], [1.17, 5.33, 36.01], [4.99, 4.62, 35.41], [3.17, 3.92, 34.81], [0.36, 3.92, 33.81], [2.17, 4.62, 33.22], [2.12, 2.67, 32.61], [1.17, 5.33, 31.63], [4.99, 4.62, 31.04], [3.18, 3.91, 30.43], [0.35, 3.91, 29.45], [2.16, 4.63, 28.85], [2.08, 2.7, 28.29], [1.15, 5.31, 27.26], [4.95, 4.63, 26.68], [3.16, 3.85, 26.06]], "largest_force_eV_per_A": 0.057}, "notes_on_the_results": {"warnings": ["In the slab of CsPbCl₃, the elements' potentials have shifted from the bulk's by amounts that differ by 0.28 eV, and their mean places its edges.", "CsPbCl₃'s bare levels, and so the dipole, are those of its partly filled plane, and may be far from a real surface's. So may the line-up, where the crystals hardly bond.", "Alone, the slab of PtO₂ has states deep in its gap, as a face that isn't fully reconstructed does. Its bare levels, the dipole and the work may therefore be far from a real surface's, and so may the line-up where the crystals hardly bond.", "The joined cell has next to no gap in r²SCAN, so the offsets depend on how the states there are filled.", "The joined cell has rearranged, moving an atom of Cl in CsPbCl₃ by 1.3 Å, and another search could end elsewhere.", "In the joined cell, through much of the slab of CsPbCl₃, some distances between neighbours have changed by about 0.3 Å beyond any strain, so it may no longer have the structure that is named.", "The comparison with measurements had no search of the whole zone, and took every spin–orbit shift from r²SCAN, so it doesn't test how the edges of CsPbCl₃ and PtO₂ are found here."]}, "run_times": ["structure search with the learned potential PET-MAD and D3 (115 atoms): 371 s on 16 vCPUs (AMD EPYC).", "r²SCAN+rVV10 potentials and edges of a bulk crystal in our DFT code, 2 runs (5 to 6 atoms): 5 s each on 16 vCPUs (AMD EPYC).", "HSE06 band edges of a bulk crystal in our DFT code, 2 runs (5 to 6 atoms): 6 to 9 s each on 16 vCPUs (AMD EPYC).", "r²SCAN+rVV10 relaxation of a slab in our DFT code, 3 runs (25 to 115 atoms): 26 to 242 s each on 16 vCPUs (AMD EPYC, Intel Xeon).", "r²SCAN+rVV10 single point of a slab in our DFT code, 3 runs (25 to 115 atoms): 13 to 160 s each on 16 vCPUs (AMD EPYC, Intel Xeon).", "HSE06 band edges of CsPbCl₃, at listed points and over the zone, in our DFT code (5 atoms): 10 s on 16 vCPUs (AMD EPYC).", "HSE06 band edges of CsPbCl₃ over the zone, without and with spin–orbit coupling, each started from r²SCAN, in our DFT code (5 atoms): 109 s on 16 vCPUs (Intel Xeon).", "HSE06 band edges of PtO₂, at listed points and over the zone, in our DFT code (6 atoms): 10 s on 16 vCPUs (Intel Xeon).", "HSE06 band edges of PtO₂ over the zone, without and with spin–orbit coupling, each started from r²SCAN, in our DFT code (6 atoms): 64 s on 16 vCPUs (Intel Xeon)."]}